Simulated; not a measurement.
{"subject": "a clean grain boundary", "material": "TaC (rock salt)", "boundary": "Σ17 (223)[1-10] symmetric tilt boundary", "method": "Plane-wave PAW DFT in our DFT code, at 0 K, without vibrations or spin–orbit coupling. The cell is a periodic bicrystal of 88 atoms, with two equivalent boundaries about 12 Å apart. r²SCAN relaxed its atoms (to 0.01 eV/Å, from a shaken start in place of the program's test for saddles) and its third vector, with the other two held at r²SCAN's bulk lattice. The boundary's energy is the bicrystal's excess over the perfect crystal, on the same k-points in the plane. The work of separation is the energy to part one boundary into two faces in 2 times its repeat, so it has no plastic work and no larger reconstruction. The faces are as the cut leaves them, and may keep part of the boundary. They may also be rough, or rebuild within that repeat as they relax. r²SCAN relaxed the faces on a coarser mesh, and their energy is on one as fine as the bicrystal's. Wherever its k-points in the plane aren't the bicrystal's, the work counts from a further single point of the bicrystal on them. The values in PBEsol and RPBE are single points on r²SCAN's structures, scaled evenly to each method's own bulk volume. The bicrystal's mesh has 84 k-points, a Gaussian smearing of 0.15 eV is extrapolated to none, and the smooth cutoff's middle is 450 eV in r²SCAN, 450 eV in PBEsol and 450 eV in RPBE. The search for lower electronic states was on for these energies.", "search": "Potentials only proposed the structures. 974 trials, many with annealing, varied the grains' slide and the boundary's number of atoms, in repeats of up to 2 coincidence cells, at the crystal's own composition. Most ran on the learned potential NEP89, and the learned potential PET-MAD ranked the best. The first two searches, which were independent, ended on the same energy. r²SCAN relaxed 4 candidates, and this is the lowest that ended soundly, or the simplest within 0.003 J/m² plus 0.7% of it. The cut is the weaker in r²SCAN of the two weakest that the potential found in 702 trials, in the boundary's own repeat and a larger one. It tried flat and wavy cuts, and others from annealing which side each atom goes to, on a fitted count of broken bonds.", "lab_check": "Our energies of conducting compounds' boundaries have no lab check, as we found no usable measurement.", "our_tests": "These are of samples from all our crystals. Of 62 boundaries searched again, about three times as long and from other seeds, 4 fell by 3 to 5% in energy and no other by over 1%. In 30, grains 1.7 times as thick changed the energy by 1.3% on average (at most 6.5%), and the excess volume by 0.03 Å (10% of its mean). Relaxing 13 again, with no symmetry and the program's own tolerances and test for saddles, left 12 within 0.5%, while one grain of the other transformed. On six, VASP's r²SCAN was within 3% of our DFT code's in the work of separation, and in the energy within 4%, or 0.003 J/m² for a twin of 0.02.", "doubts": ["Its work of separation is an upper bound, as a larger repeat or a further search may find a weaker cut."], "geometry": {"relation": "The upper grain is the lower one turned by 180° about the boundary's normal.", "disorientation_deg": 61.9, "lower_grain's_directions": {"x": "[1-10]", "y": "[33-4]"}, "r²SCAN_lattice_constants_A": [4.462, 4.462, 4.462], "in_series": ["symmetric tilt about [1-10], at 86.6° (the tilt angle, which is 0° on (001))"]}, "boundary_energy_J_m2": {"r²SCAN": 2.256, "PBEsol": 2.299, "RPBE": 2.09}, "work_of_separation_J_m2": {"r²SCAN": 4.36, "PBEsol": 4.85, "RPBE": 3.64}, "agreement": "The methods agree on the sign of the boundary's energy, and span 9% of r²SCAN's value. The methods agree on the sign of the work of separation, and span 28% of r²SCAN's value.", "r²SCAN_plain_faces": {"about": "r²SCAN relaxed the perfect crystal's slab, 14 Å thick or more and in its smallest repeat, at the flat cut on this plane that the potential found weakest. Where the grains' planes differ, it's the mean of their two slabs. They weren't rebuilt, and here lie well above the faces that the boundary's own cut leaves. The work to those faces is the work of that cleaving less the boundary's energy.", "work_of_cleaving_the_perfect_crystal_J_m2": 7.46, "work_of_separation_to_those_faces_J_m2": 5.21}, "r²SCAN_form": {"about": "A bond joins unlike atoms within 2.79 Å, so any between like atoms go uncounted. An atom is disturbed if its nearest shells, of twelve or more atoms, lie, as a root mean square, over a tenth of the shortest bond from their places in either grain. A hole's radius is the distance from its middle to the nearest nucleus. Counts are for one boundary.", "excess_volume_A3_per_A2": 0.24, "repeat_in_coincidence_cells": 1, "repeat's_area_A2": 41.0, "the_boundary's_plane_is": "a mirror", "disturbed_atoms_per_nm2": 39.0, "net_bonds_missing_per_nm2": 4.9, "bonds_cut_in_separation_per_nm2": 29.2, "shortest_distances_A": {"bicrystal": {"C–C": 1.57, "C–Ta": 2.07, "Ta–Ta": 2.63}, "bulk": {"C–C": 3.16, "C–Ta": 2.23, "Ta–Ta": 3.16}}, "roomiest_hole's_radius_A": {"bicrystal": 2.0, "bulk": 1.93}}, "r²SCAN_sites": {"about": "The 12 most disturbed of the boundary's unlike sites, and then the bulk's.", "columns": ["element", "height_over_the_boundary_A", "in_each_repeat", "bonds", "shortest_bond_A", "mean_bond_A", "voronoi_volume_A3", "bader_charge_e"], "rows": [["C", 0.0, 1, 6, 2.24, 2.26, 11.8, -1.79], ["Ta", 0.0, 1, 6, 2.13, 2.17, 11.3, 1.72], ["C", 0.0, 1, 6, 2.31, 2.43, 14.0, -1.75], ["Ta", 0.0, 1, 6, 2.35, 2.4, 14.1, 1.59], ["Ta", 1.32, 2, 5, 2.07, 2.17, 11.6, 1.69], ["C", 0.78, 2, 5, 2.19, 2.26, 10.5, -1.43], ["Ta", 1.42, 2, 6, 2.22, 2.27, 11.6, 1.96], ["C", 1.42, 2, 6, 2.13, 2.26, 11.3, -1.92], ["C", 2.03, 2, 6, 2.13, 2.25, 11.3, -1.94], ["Ta", 2.02, 2, 6, 2.18, 2.3, 11.9, 1.92], ["C", 2.62, 2, 6, 2.07, 2.21, 10.8, -1.99], ["Ta", 3.05, 2, 6, 2.14, 2.22, 10.8, 2.05], ["Ta", "bulk", null, 6, 2.23, 2.23, 11.1, 2.01], ["C", "bulk", null, 6, 2.23, 2.23, 11.1, -2.01]]}, "r²SCAN_other_forms": [{"repeat_in_coincidence_cells": 1, "boundary_energy_J_m2": 2.344, "excess_volume_A3_per_A2": 0.12}, {"repeat_in_coincidence_cells": 1, "boundary_energy_J_m2": 2.445, "excess_volume_A3_per_A2": 0.23}], "r²SCAN_structure": {"about": "The relaxed bicrystal, in Cartesian Å. One boundary lies at z = 12.14, and the other at about 0.", "cell": [[3.155, 0.0, 0.0], [0.0, 13.008, 0.0], [0.0, 0.0, 24.282]], "atoms": ["Ta 0.79 2.16 0.00", "C 0.79 11.48 0.00", "C 2.37 8.85 0.00", "Ta 2.37 4.75 0.00", "C 0.79 6.05 0.78", "Ta 2.37 12.44 1.32", "C 2.37 3.16 1.42", "Ta 0.79 9.76 1.42", "Ta 2.37 7.08 2.02", "C 0.79 0.67 2.03", "Ta 0.79 4.40 2.53", "C 2.37 10.84 2.62", "C 0.79 8.24 3.04", "Ta 2.37 1.78 3.05", "C 2.37 5.56 3.58", "Ta 0.79 12.02 3.76", "Ta 2.37 9.36 4.14", "C 0.79 2.92 4.16", "Ta 0.79 6.71 4.66", "C 2.37 0.21 4.75", "Ta 2.37 4.07 5.22", "C 0.79 10.46 5.31", "Ta 0.79 1.35 5.77", "C 2.37 7.81 5.81", "C 0.79 5.20 6.33", "Ta 2.37 11.66 6.37", "C 2.37 2.55 6.83", "Ta 0.79 8.94 6.92", "C 0.79 12.80 7.39", "Ta 2.37 6.30 7.49", "C 2.37 10.09 7.98", "Ta 0.79 3.65 8.00", "Ta 2.37 0.99 8.38", "C 0.79 7.45 8.56", "Ta 0.79 11.23 9.09", "C 2.37 4.77 9.10", "C 0.79 2.17 9.52", "Ta 2.37 8.61 9.61", "C 2.37 12.34 10.11", "Ta 0.79 5.92 10.12", "Ta 2.37 3.25 10.72", "C 0.79 9.85 10.72", "Ta 0.79 0.57 10.82", "C 2.37 6.95 11.36", "C 2.37 1.52 12.14", "C 0.79 4.16 12.14", "Ta 0.79 8.26 12.14", "Ta 2.37 10.85 12.14", "C 2.37 6.95 12.92", "Ta 0.79 0.57 13.46", "C 0.79 9.85 13.56", "Ta 2.37 3.25 13.56", "Ta 0.79 5.92 14.16", "C 2.37 12.34 14.17", "Ta 2.37 8.61 14.67", "C 0.79 2.17 14.76", "C 2.37 4.77 15.18", "Ta 0.79 11.23 15.19", "C 0.79 7.45 15.72", "Ta 2.37 0.99 15.90", "Ta 0.79 3.65 16.28", "C 2.37 10.09 16.31", "Ta 2.37 6.30 16.80", "C 0.79 12.80 16.89", "Ta 0.79 8.94 17.36", "C 2.37 2.55 17.45", "Ta 2.37 11.66 17.91", "C 0.79 5.20 17.95", "C 2.37 7.81 18.47", "Ta 0.79 1.35 18.51", "C 0.79 10.46 18.97", "Ta 2.37 4.07 19.06", "C 2.37 0.21 19.53", "Ta 0.79 6.71 19.63", "C 0.79 2.92 20.12", "Ta 2.37 9.36 20.14", "Ta 0.79 12.02 20.52", "C 2.37 5.56 20.70", "Ta 2.37 1.78 21.23", "C 0.79 8.24 21.24", "C 2.37 10.84 21.66", "Ta 0.79 4.40 21.75", "C 0.79 0.67 22.25", "Ta 2.37 7.08 22.26", "Ta 0.79 9.76 22.86", "C 2.37 3.16 22.86", "Ta 2.37 12.44 22.97", "C 0.79 6.05 23.50"]}, "run_times": ["search for the boundary's low forms, on the learned potential NEP89 (in LAMMPS) and the learned potential PET-MAD, 2 runs: 963 to 983 s each on 16 vCPUs (AMD EPYC).", "r²SCAN relaxation of the bulk, in our DFT code (2 atoms): 16 s on 16 vCPUs (AMD EPYC).", "r²SCAN relaxation of one form of the boundary, with single points of it and of the perfect crystal, in our DFT code, 3 runs (84 to 88 atoms): 359 to 706 s each on 16 vCPUs (AMD EPYC, Intel Xeon).", "r²SCAN relaxation of one form of the boundary, with single points of it and of the perfect crystal, in our DFT code (176 atoms): 1,114 s on 32 vCPUs (AMD EPYC).", "r²SCAN single points of the bicrystal and the perfect crystal, in our DFT code, 3 runs (84 to 88 atoms): 64 to 74 s each on one H100.", "search for the weakest cut, on the learned potential PET-MAD, 2 runs (88 to 176 atoms): 74 to 115 s each on 16 vCPUs (AMD EPYC, Intel Xeon).", "r²SCAN relaxation and single point of the cleaved cell, in our DFT code, 5 runs (52 to 176 atoms): 41 to 178 s each on one H100.", "search for the weakest cut, by annealing on broken bonds and then on the learned potential PET-MAD, 2 runs (88 to 176 atoms): 129 to 271 s each on 16 vCPUs (Intel Xeon).", "r²SCAN single point of the bicrystal, on the k-points of its wider cleaved cell, in our DFT code (88 atoms): 49 s on one H100.", "PBEsol relaxation of the bulk, in our DFT code (2 atoms): 16 s on 16 vCPUs (AMD EPYC).", "PBEsol single points of the bicrystal and the perfect crystal, in our DFT code (88 atoms): 26 s on one H100.", "PBEsol single point of the cleaved cell, in our DFT code (176 atoms): 57 s on one H100.", "PBEsol single point of the bicrystal, on the k-points of its wider cleaved cell, in our DFT code (88 atoms): 40 s on one H100.", "RPBE relaxation of the bulk, in our DFT code (2 atoms): 18 s on 16 vCPUs (AMD EPYC).", "RPBE single points of the bicrystal and the perfect crystal, in our DFT code (88 atoms): 28 s on one H100.", "RPBE single point of the cleaved cell, in our DFT code (176 atoms): 58 s on one H100.", "RPBE single point of the bicrystal, on the k-points of its wider cleaved cell, in our DFT code (88 atoms): 20 s on one H100.", "search for the perfect crystal's weakest flat cut, on the learned potential PET-MAD (52 atoms): 33 s on 8 vCPUs (AMD EPYC)."]}